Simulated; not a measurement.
{"title": "Diffusion of Ar through Al, as an interstitial", "series": ["Ar in elemental metals, between the sites", "Light impurities in Al, between the sites"], "method": "Plane-wave PAW DFT in VASP 6.6.1, in a neutral periodic cell of the ideal crystal, of fixed size, with no spin–orbit coupling. The supercells have no spin, though PBEsol tested the guest's main structures for a moment. The learned potentials PET-MAD-S 1.6 and PET-OMat-S 1.0 proposed structures and shaped the optimiser's steps, and give none of the values. r²SCAN relaxed them with quicker settings: a coarse 2×2×2 k-mesh, a smearing of 0.2 eV, a cutoff of 400 eV, and softer PAW datasets, some with fewer semicore shells. Those also gave the guest's force constants, by central differences with the host held still. Its final energies are single points at 500 eV, with the recommended or harder datasets, on a 5×5×5 mesh in the coarse mesh's density (Harris's energy), extrapolated from a smearing of 0.1 eV to none. For those each structure was given any symmetry that it had within 0.1 Å, and stretched to those datasets' lattice, which was relaxed at 800 eV. r²SCAN+rVV10, PBEsol and RPBE gave single points at those structures on the coarse mesh, stretched to each one's own lattice (for r²SCAN+rVV10 only to first order, by the pressure), and take r²SCAN's correction for the mesh and its force constants. Each relaxed its own gases and elements.", "search": "Between them the potentials found 10 forms and tried 96 paths. r²SCAN's runs on those that could matter numbered 18 for single points, 1 for relaxations and 2 for searches for saddles. Each new saddle that converged was followed down to its ends. Twenty random cases were searched again, harder and from another seed but with the same potentials. They gave no path that was over 0.02 eV (1%) lower. The guest may push out a host atom that stays near, but the crystal has no other defect. In a real film, grain boundaries are often much faster than the lattice.", "definitions": "A migration barrier is the highest saddle of the lowest path found on which the guest can travel without end in those directions, over its lowest form. Directions are on the conventional cell's three axes. The diffusivity is a lone interstitial's, from harmonic transition-state theory for each hop found, summed over the crystal's network of them. It counts only the guest's own vibrations, and leaves out the host's, tunnelling, recrossing, expansion, melting and changes of phase. The theory fails where a barrier is under a few kT, and an error of 0.1 eV is 0.75 decades at 400 °C. The activation energy and D₀ are those of the tangent to ln D against 1/kT. The permeability is the interstitials' steady flux times a film's thickness, with 1 bar of each named gas on one side and no guest on the other. It assumes a dilute solution, surfaces in equilibrium with the gases, and that no compound of the guest forms, so under a reactive gas it's only a coefficient, to be scaled down to the guest's real activity. A relaxation volume is the defect's swelling of the crystal at a fixed shape: the rise in the cell's pressure times its volume, over the bulk modulus for an even scaling of the perfect crystal. A free crystal's can differ much where the crystal is anisotropic or its atoms shift under pressure, and a small one even in sign. The strain energy is roughly what the even swelling would release, and hasn't been taken off.", "known_errors": "We found no sound measurement for this sort of guest and host, so these values are unchecked. In tests, a still finer mesh moved barriers by up to 0.04 eV (3%) in eight cases, harder datasets at 600 eV by up to 0.01 eV (1%) in six, and a self-consistent density by as much in five. The fine mesh's own correction can be 0.2 eV (about 10%), so the path that the coarse one chose may not be quite the lowest. The cell's size wasn't tested. Relaxation volumes come from the coarse mesh, and were up to 12% off for five interstitials, and probably about 20% for copper's vacancy, though one doubtful test gave 50%. A hop that seemed to lie well under the highest had only one single point, which can miss its top.", "doubts": ["Some of these results are doubtful; see the notes after them."], "host": {"name": "Al", "structure": "face-centred cubic", "space_group": "Fm-3m (225)", "r²SCAN lattice constants, Å": [3.986, 3.986, 3.986], "r²SCAN bulk modulus, under a uniform stretch with no relaxation, GPa": 94, "supercell": "108 sites, about 12 Å or more from their images"}, "traps": "In r²SCAN, a vacancy binds this guest by 3.76 eV. With vacancies in equilibrium, r²SCAN has only about 10^-21 of the guests as interstitials at 400 °C. So a measured diffusivity would be that much lower, unless the guest moves faster with vacancies, which wasn't calculated. Such traps lower the effective diffusivity, but not the steady permeation by interstitials.", "values": {"migration barrier in all three dimensions, eV": {"static": {"r²SCAN": 0.7, "r²SCAN+rVV10": 0.69, "PBEsol": 0.64, "RPBE": 0.75}, "with zero-point energies": {"r²SCAN": 0.69, "r²SCAN+rVV10": 0.67, "PBEsol": 0.63, "RPBE": 0.74}}, "agreement": "r²SCAN, r²SCAN+rVV10, PBEsol and RPBE put the lowest static barrier from 0.64 to 0.75 eV, a spread of 16% of r²SCAN's value.", "diffusivity": {"log₁₀ D, with D in m²/s": {"100 °C": {"r²SCAN": -16.6, "r²SCAN+rVV10": -16.4, "PBEsol": -15.8, "RPBE": -17.3}, "400 °C": {"r²SCAN": -12.3, "r²SCAN+rVV10": -12.2, "PBEsol": -11.9, "RPBE": -12.7}, "800 °C": {"r²SCAN": -10.3, "r²SCAN+rVV10": -10.2, "PBEsol": -10.1, "RPBE": -10.6}}, "activation energy at 400 °C, eV": {"r²SCAN": 0.71, "r²SCAN+rVV10": 0.7, "PBEsol": 0.65, "RPBE": 0.76}, "log₁₀ D₀ at 400 °C, with D₀ in m²/s": {"r²SCAN": -7.0, "r²SCAN+rVV10": -7.0, "PBEsol": -7.0, "RPBE": -7.1}}, "log₁₀ of the permeability, in atoms m⁻¹ s⁻¹": {"under Ar": {"100 °C": {"r²SCAN": -106.9, "r²SCAN+rVV10": -105.3, "PBEsol": -91.1, "RPBE": -97.2}, "400 °C": {"r²SCAN": -52.0, "r²SCAN+rVV10": -51.1, "PBEsol": -43.2, "RPBE": -46.6}, "800 °C": {"r²SCAN": -26.5, "r²SCAN+rVV10": -25.9, "PBEsol": -21.0, "RPBE": -23.1}}}}, "the lowest form, in r²SCAN": {"form": "The guest is on a site of Al, 0.09 Å from its centre. Site with no atom of its own within 0.7 Å: Al (2.7 Å from the guest). An atom of Al (3.0 Å from the guest) lies off the sites, or shares one. An atom of Al (3.0 Å from the guest) lies off the sites, or shares one.", "guest's nearest atoms' distances, Å": {"Al": [2.99, 2.99, 3.01, 3.01, 3.01, 3.01, 3.01, 3.02, 3.02, 3.04, 3.04, 3.04, 3.04, 3.82, 3.82]}, "guest's Bader charge, e": -0.27, "guest's Bader volume, Å³": 17.7, "quanta of the guest's vibrations, meV": [21, 24, 25], "relaxation volume, Å³": 48.5, "strain energy of the fixed cell, eV": 0.4, "atoms around the guest (x y z from it, Å)": "Al -2.18 -2.05 0.00; Al 2.05 2.18 0.00; Al -2.16 0.07 -2.09; Al -2.16 0.07 2.09; Al -0.07 2.16 -2.09; Al -0.07 2.16 2.09; Al -2.13 2.13 0.00; Al 1.96 -1.96 -1.19; Al 1.96 -1.96 1.19; Al -0.35 -2.05 -2.21; Al -0.35 -2.05 2.21; Al 2.05 0.35 -2.21; Al 2.05 0.35 2.21"}, "the highest saddle for travel in all three dimensions, in r²SCAN": {"on a hop in which": "an atom of Al moves 2.44 Å, the guest moves 1.71 Å and an atom of Al moves 1.15 Å", "form": "The guest lies 0.97 Å from the nearest site, which is one of Al. Site with no atom of its own within 0.7 Å: Al (1.0 Å from the guest). An atom of Al (2.4 Å from the guest) lies off the sites, or shares one.", "guest's nearest atoms' distances, Å": {"Al": [2.39, 2.51, 2.55, 2.67, 2.97, 3.0, 3.09]}, "guest's Bader charge, e": -0.46, "guest's Bader volume, Å³": 17.4, "quanta of the guest's vibrations across the path, meV": [22, 26], "relaxation volume, Å³": 45.3, "strain energy of the fixed cell, eV": 0.35, "atoms around the guest (x y z from it, Å)": "Al -0.56 2.16 -0.86; Al -0.67 -1.61 1.80; Al 1.85 -1.59 -0.74; Al 1.82 0.91 1.74; Al -2.58 -1.39 -0.51; Al -0.44 -1.37 -2.64; Al -2.58 0.67 1.55; Al 1.56 0.71 -2.62; Al -0.42 2.81 1.63; Al -0.45 -3.28 -0.52; Al 1.81 2.80 -0.41"}, "path": {"about": "These hops can be repeated without end, with any steps between forms that differ by under 0.35 Å, which are taken to have no barrier and aren't listed. Energies here are r²SCAN's with the quicker settings, which can be 0.1 eV or more off, over form A, which is the lowest. A form with no energy wasn't fully relaxed in DFT, and its shape may be a learned potential's. A is in none of these hops, so the barrier includes their forms' height over it, and reaching them from A may cost more.", "forms": {"A": {"energy, eV": 0.0, "form": "The guest is on a site of Al, 0.09 Å from its centre. Site with no atom of its own within 0.7 Å: Al (2.7 Å from the guest). An atom of Al (3.0 Å from the guest) lies off the sites, or shares one. An atom of Al (3.0 Å from the guest) lies off the sites, or shares one.", "guest's nearest atoms' distances, Å": {"Al": [2.99, 2.99, 3.01, 3.01, 3.01, 3.01, 3.01, 3.02, 3.02, 3.04, 3.04, 3.04, 3.04, 3.82, 3.82]}}, "B": {"energy, eV": null, "form": "The guest is on a site of Al, 0.05 Å from its centre. Site with no atom of its own within 0.7 Å: Al (4.0 Å from the guest). An atom of Al (2.8 Å from the guest) lies off the sites, or shares one. An atom of Al (5.2 Å from the guest) lies off the sites, or shares one.", "guest's nearest atoms' distances, Å": {"Al": [2.83, 2.91, 2.91, 2.92, 2.92, 2.95, 2.96, 2.96, 2.98, 3.08, 3.08, 3.09, 3.1]}}, "C": {"energy, eV": null, "form": "The guest lies 1.72 Å from the nearest site, which is one of Al.", "guest's nearest atoms' distances, Å": {"Al": [2.41, 2.41, 2.42, 2.42]}}}, "hops": [{"from": "B", "to": "C", "in which": "an atom of Al moves 2.44 Å, the guest moves 1.71 Å and an atom of Al moves 1.15 Å", "top, eV": 0.73}, {"from": "C", "to": "B", "in which": "an atom of Al moves 2.44 Å, the guest moves 1.71 Å and an atom of Al moves 1.15 Å", "top, eV": 0.73}]}, "notes_on_the_results": {"doubts": ["The fixed cell holds 0.40 eV of strain with the lowest interstitial, and in a larger one its energy would probably be lower by half of that or more.", "The fixed cell holds 0.35 eV of strain with the highest saddle, and in a larger one its energy would probably be lower by half of that or more."]}, "run_times": ["a perfect crystal, relaxed in r²SCAN in VASP, 3 runs (1 atoms): 31 to 73 s each on 32 vCPUs (AMD EPYC, Intel Xeon).", "a perfect crystal, relaxed in PBEsol in VASP, 2 runs (1 atoms): 27 to 30 s each on 32 vCPUs (AMD EPYC).", "a perfect crystal, relaxed in RPBE in VASP, 2 runs (1 atoms): 27 s each on 32 vCPUs (AMD EPYC).", "a perfect crystal, relaxed in r²SCAN+rVV10 in VASP, 2 runs (1 atoms): 52 to 121 s each on 32 vCPUs (AMD EPYC, Intel Xeon).", "a reference gas, relaxed in r²SCAN in VASP, with its vibrations (1 atoms): 55 s on 16 vCPUs (AMD EPYC).", "a reference gas, relaxed in PBEsol in VASP, with its vibrations (1 atoms): 25 s on 16 vCPUs (Intel Xeon).", "a reference gas, relaxed in RPBE in VASP, with its vibrations (1 atoms): 31 s on 16 vCPUs (AMD EPYC).", "a reference gas, relaxed in r²SCAN+rVV10 in VASP, with its vibrations (1 atoms): 80 s on 16 vCPUs (Intel Xeon).", "single points in r²SCAN and r²SCAN+rVV10 in VASP, with Bader charges by critic2, and r²SCAN's levels on the fine mesh, 4 runs (108 to 109 atoms): 731 to 2,061 s each on 32 vCPUs (AMD EPYC).", "a PBEsol single point in VASP, on the coarse mesh, 4 runs (108 to 109 atoms): 180 to 294 s each on 16 vCPUs (AMD EPYC, Intel Xeon).", "a RPBE single point in VASP, on the coarse mesh, 4 runs (108 to 109 atoms): 182 to 344 s each on 16 vCPUs (AMD EPYC).", "a search for forms and paths with the learned potential PET-MAD-S 1.6, which only proposes structures (109 atoms): 2,159 s on 8 vCPUs (Intel Xeon).", "a search for forms and paths with the learned potential PET-OMat-S 1.0, which only proposes structures (109 atoms): 343 s on 8 vCPUs (Intel Xeon).", "the choice of the next runs, with any further paths from the learned potential PET-MAD-S 1.6, 4 runs: 2 to 5 s each on 4 vCPUs (AMD EPYC, Intel Xeon).", "a r²SCAN single point in VASP, to screen a proposed structure, 18 runs (109 atoms): 188 to 438 s each on 16 vCPUs (AMD EPYC, Intel Xeon).", "a r²SCAN relaxation in VASP, with the guest's force constants (109 atoms): 979 s on 32 vCPUs (AMD EPYC).", "a r²SCAN search for a saddle in VASP, with the guest's force constants and a descent to its ends, 2 runs (109 atoms): 1,893 to 2,813 s each on 32 vCPUs (AMD EPYC).", "PBEsol single points in VASP, with and without spin, 2 runs (109 atoms): 506 to 642 s each on 16 vCPUs (AMD EPYC, Intel Xeon)."]}